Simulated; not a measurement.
{"formula": "YScIr2Ge4", "space_group": "Immm", "property": "orbital make-up of the electronic states", "method": {"name": "r²SCAN, with Löwdin's projections of the states", "program": "our DFT code", "known_error": "In our tests on 61 crystals, our DFT code and VASP agreed within 0.05 eV on a centre and 1 point on a share nine times in ten, but another choice of orbitals often changes a share by 10 to 60% of itself, and typically moves a centre by 0.1 eV, or by 0.3 for an early metal's d and 0.7 for a metal's p."}, "notes": ["Our DFT code projects the states on free atoms' orbitals, made orthogonal by Löwdin's method, and our own script averages over energy, so counts and shares are approximate.", "A shell's centre is the mean energy of the middle 80% of its filled states, over all its element's atoms, and its marks are the means around their 10% and 90% points. Its count includes its share of the bonds, so a formally empty shell has one too.", "Energies are from the Fermi level, and states are counted down to −12 eV, or −17 for Y 4d, Sc 3d, Ge 4s and Ge 4p. A shell may have gaps between its marks, so its centre is a mean and needn't be a level. Weight in a distant band can pull a mark far out, and the centre too.", "Densities of states are of both spins, and are converged to about 5%, except beside narrow peaks and in dips. Those at the Fermi level are averaged over about 0.1 eV, so beside a steep edge they take in its tail.", "The rest of the states lies in shells that aren't named, such as most elements' outer s, or in no orbital, as between the atoms. Most metals' empty p shells aren't projected on, so their neighbours' counts and shares take in part of that weight.", "The d shells of Y and Sc are wide enough to take in part of the neighbours' states, so their weight in the filled states and at the Fermi level can be too high.", "These states are calculated without spin–orbit coupling, which would split Ir 5d."], "structure": {"cell": {"a": 4.17, "b": 8.716, "c": 16.069}, "sites": [["Y", "4g", 0, 0.2402, 0], ["Sc", "4i", 0, 0, 0.2053], ["Ir", "8l", 0, 0.2492, 0.3538], ["Ge", "4i", 0, 0, 0.4231], ["Ge", "4j", 0.5, 0, 0.0778], ["Ge", "8l", 0, 0.3488, 0.2048]], "relaxed_in": "r²SCAN", "starting_structure": "a guess, made by putting other elements into another crystal's structure, and relaxing or resizing it with learned potentials"}, "values": {"filled_shells": {"Y 4d": {"electrons_per_atom": 2.0, "centre_eV": -2.63, "lower_mark_eV": -8.0, "upper_mark_eV": -0.4}, "Sc 3d": {"electrons_per_atom": 1.9, "centre_eV": -2.31, "lower_mark_eV": -7.4, "upper_mark_eV": -0.5}, "Ir 5d": {"electrons_per_atom": 8.1, "centre_eV": -3.31, "lower_mark_eV": -5.6, "upper_mark_eV": -1.4}, "Ge 4s": {"electrons_per_atom": 1.4, "centre_eV": -9.18, "lower_mark_eV": -11.4, "upper_mark_eV": -3.9}, "Ge 4p": {"electrons_per_atom": 2.8, "centre_eV": -3.66, "lower_mark_eV": -7.5, "upper_mark_eV": -0.9}}, "states_at_the_fermi_level_per_eV_per_atom": 0.31, "mean_states_per_eV_per_atom_in_ranges_from_the_fermi_level": {"−1.5 to 0 eV": 0.52, "−0.3 to 0 eV": 0.33, "0 to 0.3 eV": 0.3, "0 to 1.5 eV": 0.3}, "shares_at_the_fermi_level_percent": {"Ge 4p": 30, "Ir 5d": 25, "Y 4d": 18, "Sc 3d": 17, "Ge 4s": 3, "the rest": 7}, "states_at_the_fermi_level_per_eV_per_atom_of_its_element": {"Y 4d": 0.46, "Sc 3d": 0.43, "Ir 5d": 0.31, "Ge 4s": 0.021, "Ge 4p": 0.19}}, "ground_state": {"method": "r²SCAN", "program": "our DFT code", "energy_above_hull_meV_per_atom": 0, "magnetic_order": "none"}, "notes_on_the_results": {"notes": ["Within 1.5 eV of the Fermi level the density of states, per eV and atom and averaged over about 0.1 eV, is highest (0.68) at −0.90 eV. Within 1.5 eV of the Fermi level it is lowest (0.23) at +1.25 eV."]}, "run_times": {"this_property": ["Our DFT code, r²SCAN single point with density of states (16 atoms, 9×9×9 k-mesh, 16×16×16 k-mesh for the density of states): 2.1 min on 16 vCPUs (AMD EPYC)."]}}